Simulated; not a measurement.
{"series": "Adsorption of SiMe3(NHSiMe3) on the bare nonpolar faces of hexagonal semiconductors", "what_changes": "the compound", "about": "These values are gathered from the members' own records, and the series may have further members that aren't given here. A pair of members is compared in the methods that have both. The methods disagree on it if two put it in opposite orders, each by more than any stated margin, and it's otherwise too close to tell if one is within that margin. Signs are counted likewise. A percentage is null where the mean size is within the margin. Agreement between methods doesn't show that they're right.", "quantities": [{"quantity": "adsorption energy, in eV", "methods_and_checks": ["Plane-wave PAW DFT, with one adsorbate in a periodic slab's cell. A learned potential proposed the poses, r²SCAN+rVV10 relaxed the best, and the other functionals took its lowest structure, which they relaxed again on metals and left as it was elsewhere, so another form may be lower in them. Each value is for the lowest structure found in which the adsorbate stays whole, counted from the clean slab and the free adsorbate, and is negative for binding. A member that reacted in every start, or in effect in its lowest structure, is missing. Reactions weren't searched for and no barrier was calculated, so a member with no remark on a lower product may be only metastable too. Members can also differ in their cell, as each one's coverage shows, and unlike surfaces in their slab's thickness and in how fully they're ended."], "members": [{"member": "bare AlN(10-10)", "note": "0.6 per nm²; N bonded to the surface's Al at 2.09 Å, hydrogen-bonded; the search also met a lower product of a reaction, at -3.66 eV in r²SCAN+rVV10; its class is unchecked against measurements", "r²SCAN+rVV10": -2.17, "rev-vdW-DF2": -1.9, "RPBE-D3": -1.97, "HSE06-D3": -2.57, "ωB97M-V": -2.26}, {"member": "bare GaN(10-10)", "note": "0.6 per nm²; N bonded to the surface's Ga at 2.16 Å, hydrogen-bonded; the search also met a lower product of a reaction, at -3.53 eV in r²SCAN+rVV10; its class is unchecked against measurements", "r²SCAN+rVV10": -1.65, "rev-vdW-DF2": -1.34, "RPBE-D3": -1.34, "HSE06-D3": -1.91, "ωB97M-V": -1.76}, {"member": "bare wurtzite ZnO(10-10)", "note": "0.5 per nm²; N bonded to the surface's Zn at 2.13 Å, hydrogen-bonded; the search also met a lower product of a reaction, at -2.61 eV in r²SCAN+rVV10; its class is unchecked against measurements", "r²SCAN+rVV10": -1.74, "rev-vdW-DF2": -1.41, "RPBE-D3": -1.73, "HSE06-D3": -1.81, "ωB97M-V": -1.72}], "agreement": {"margin": 0.05, "all methods": {"on_each_member's_sign": {"agree": 3, "disagree": 0}, "on_each_pair's_order": {"agree": 2, "disagree": 1}}, "rev-vdW-DF2 against r²SCAN+rVV10": {"on_each_member's_sign": {"agree": 3, "disagree": 0}, "on_each_pair's_order": {"agree": 3, "disagree": 0}, "mean_difference": 0.303, "mean_absolute_difference_as_percent_of_the_mean_size": 16.4, "mean_absolute_difference_in_changes_between_members_as_percent_of_their_mean_size": 11.5}, "RPBE-D3 against r²SCAN+rVV10": {"on_each_member's_sign": {"agree": 3, "disagree": 0}, "on_each_pair's_order": {"agree": 3, "disagree": 0}, "mean_difference": 0.173, "mean_absolute_difference_as_percent_of_the_mean_size": 9.4, "mean_absolute_difference_in_changes_between_members_as_percent_of_their_mean_size": 57.7}, "HSE06-D3 against r²SCAN+rVV10": {"on_each_member's_sign": {"agree": 3, "disagree": 0}, "on_each_pair's_order": {"agree": 2, "disagree": 1}, "mean_difference": -0.243, "mean_absolute_difference_as_percent_of_the_mean_size": 13.1, "mean_absolute_difference_in_changes_between_members_as_percent_of_their_mean_size": 63.5}, "ωB97M-V against r²SCAN+rVV10": {"on_each_member's_sign": {"agree": 3, "disagree": 0}, "on_each_pair's_order": {"agree": 2, "disagree": 0, "too_close_to_tell": 1}, "mean_difference": -0.06, "mean_absolute_difference_as_percent_of_the_mean_size": 4.0, "mean_absolute_difference_in_changes_between_members_as_percent_of_their_mean_size": 25.0}}}]}